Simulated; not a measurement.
{"formula": "Sc2CoCu2", "space_group": "I4/mmm", "property": "magnetic ground state among collinear orders", "method": {"name": "r²SCAN", "program": "dft", "known_error": "On metals of V to Ni other than oxides and halides in our tests, it told rightly whether a magnet has a net moment or is an antiferromagnet in 82 of 96, made strong magnets' net moments 14% too large on average, and gave moments to 13 of 22 that have no magnetic order. Its competing phases and elements may have used one too. Put on one zero, their energies agreed within 0.13 meV per atom in nine of ten, but about one magnetic run in fifty ended in another state."}, "notes": ["The moments are spins alone, and a site's is that within a sphere whose radius is about 0.4 of its atom's shortest bond.", "The polarisation is averaged over about 0.1 eV.", "Moments that are too large can reverse the polarisation's sign, as they do in iron.", "In our tests r²SCAN made most magnetic metals' net moments too large, a few by over half. A weak moment can be several times too large, and even a large one may not be real."], "caution": "Some of these results are doubtful; see the notes after them.", "structure": {"cell": {"a": 3.199, "c": 14.799}, "sites": [["Sc", "4e", 0, 0, 0.3974], ["Co", "2a", 0, 0, 0], ["Cu", "4e", 0, 0, 0.21]], "relaxed_in": "r²SCAN", "starting_structure": "a guess, made by putting other elements into another crystal's structure, and relaxing or resizing it with learned potentials"}, "values": {"magnetic_order": "ferromagnetic", "kind_of_order_is_decided_in_this_method": false, "net_moment_μB_per_formula_unit": 0.32, "magnetisation_T": 0.05, "site_moments_μB": {"Sc": -0.2, "Co": 1.25}, "spin_polarisation_at_fermi_level_percent": 16, "list_of_orders": [{"order": "parallel spins on Co", "energy_meV_per_magnetic_atom": 0}, {"order": "spins opposed in none of the Co–Co pairs at 3.20 Å and all at 7.74 Å", "energy_meV_per_magnetic_atom": 3.4}, {"order": "spins opposed in 1/4 of the Co–Co pairs at 3.20 Å and 1/4 at 7.74 Å", "energy_meV_per_magnetic_atom": 80}, {"order": "spins opposed in half of the Co–Co pairs at 3.20 Å and half at 7.74 Å", "energy_meV_per_magnetic_atom": 88}, {"order": "spins opposed in all of the Co–Co pairs at 3.20 Å and half at 7.74 Å", "energy_meV_per_magnetic_atom": 172}]}, "ground_state": {"method": "r²SCAN", "program": "dft", "energy_above_hull_meV_per_atom": 0}, "notes_on_the_results": {"notes": ["By their coarse meshes of k-points, the list's energies can be several meV off.", "The magnetic order is undecided, since the lowest states are too close to rank with confidence. One of them has opposed spins and no net moment, and the values are for another.", "This is the lowest state found from seven collinear starts. The list's distances and energies, per Co, are from rougher runs with fewer k-points, on the structure relaxed from parallel spins. With the two compared states relaxed and with the full k-points, the best other state lies 1.2 meV per Co higher. The list leaves out further states, from +149 up."]}}